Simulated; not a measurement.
{"formula": "V4MoS8", "space_group": "P6_3/mmc", "property": "band gap", "method": {"name": "HSE06, without phonons or spin–orbit coupling", "program": "dft", "known_error": "In our tests HSE06 and r²SCAN disagreed on which magnets are half-metals, as on Co₂MnSi and Co₂FeSi, and we have no test of one spin's gap against measurement."}, "notes": ["HSE06 exaggerates a metal's splitting of the spins, and can make a half-metal of one that really has no such gap, or no moments.", "The calculation keeps the crystal's symmetry, so it could miss a gap that needs orbitals or charges to order, or atoms to pair.", "Spin–orbit coupling, which is left out, can open a gap in a partly filled 4d or 5d shell.", "The remaining notes are on the crystal's structure and ground state.", "Without a U, r²SCAN can turn an insulating sulfide or selenide with moments into a metal, as r²SCAN did GaV₄S₈ in our tests, though most such metals had no gap in HSE06 either.", "r²SCAN can give a metal moments that are too large, or that the real one lacks, and can choose the wrong order."], "caution": "Some of these results are doubtful; see the notes after them.", "structure": {"cell": {"a": 6.437, "c": 12.025}, "sites": [["Mo", "2a", 0, 0, 0], ["V", "2b", 0, 0, 0.25], ["V", "6h", 0.4919, 0.9838, 0.25], ["S", "4f", "1/3", "2/3", 0.1248], ["S", "12k", 0.1675, 0.335, 0.6298]], "relaxed_in": "r²SCAN", "starting_structure": "a guess, made by putting other elements into a known structure and scaling its cell"}, "values": {"band_gap_eV": 0.0, "gap_of_one_spin_eV": 0.63}, "ground_state": {"method": "r²SCAN", "program": "dft", "energy_above_hull_meV_per_atom": 128, "band_gap_eV": 0.0, "magnetic_order": "ferrimagnetic", "kind_of_order_is_decided_in_this_method": false}, "notes_on_the_results": {"notes": ["The valence and conduction bands overlap, by at least 0.09 eV.", "It is a half-metal in HSE06: the minority spin has a gap of 0.63 eV, with the Fermi level about 0.1 eV above the gap's lower edge.", "The moments change markedly in HSE06: one on V is 1.01 μB, against 0.15 μB in r²SCAN.", "In r²SCAN it isn't a half-metal.", "The remaining notes are on the crystal's structure and ground state.", "The magnetic order is undecided, since the lowest states are too close to rank with confidence.", "In its magnetic order, a distortion shifts atoms by up to 0.01 Å, which is averaged out in the structure that is given."]}, "run_times": {"this_property": ["HSE06 single point with band energies (26 atoms, 63 k-points, bands at 12 k-points, spin-polarised): 4.6 min on 32 vCPUs (AMD EPYC).", "PBEsol+U single point, 4 runs (26 atoms, 12 k-points, spin-polarised): 19 to 65 s each on 4 vCPUs (AMD EPYC), summing to 2.5 min.", "PBEsol+U search for the lowest filling of the orbitals (26 atoms, 12 k-points, spin-polarised, light settings): 5.8 min on 4 vCPUs (AMD EPYC).", "PBEsol+U single point, 2 runs (26 atoms, 12 k-points, spin-polarised): 5.5 to 6.8 min each on 4 vCPUs (AMD EPYC).", "HSE06 single point (26 atoms, 63 k-points, spin-polarised): 2.5 min on 32 vCPUs (AMD EPYC).", "Together these used 5.1 vCPU-hours."]}}